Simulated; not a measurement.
{"formula": "La11Pd4Al9", "space_group": "Cmmm", "property": "Bader charges", "method": {"name": "r²SCAN, with Bader's analysis of the density", "program": "our DFT code", "known_error": "In our tests on over 100 crystals, our DFT code's and VASP's mean charges of an element differed by 0.01 e in the median, and by about 0.3 e at most, in perchlorates, where our DFT code's match a calculation with all the electrons."}, "notes": ["Sites are numbered by element in the order of the structure's list, and are given only where an element's atoms differ by 0.05 e or more.", "A Bader charge is not an oxidation state: in a salt it's usually smaller, and in an alloy it also counts how the atoms share the space.", "Our own script averages the atoms' charges, and gives any maximum of the density on a bond between two like atoms of a non-metal or metalloid to those atoms.", "Electrons between the atoms, as in an electride, count as an atom's unless the density has a maximum there."], "values": {"mean_charges_e": {"La": 1.18, "Pd": -1.46, "Al": -0.8}, "charges_of_unlike_sites_e": {"La1": 1.09, "La2": 1.36, "La3": 1.06, "La4": 1.35, "La5": 1.1, "Al1": -0.63, "Al2": -0.86, "Al3": -0.78}, "mean_basin_volumes_Å3": {"La": 24.3, "Pd": 25.6, "Al": 28.0}}, "structure": {"cell": {"a": 14.593, "b": 21.88, "c": 3.893}, "sites": [["La", "2a", 0, 0, 0], ["La", "4g", 0.309, 0, 0], ["La", "4i", 0, 0.1637, 0], ["La", "4i", 0, 0.3729, 0], ["La", "8p", 0.2349, 0.177, 0], ["Pd", "8q", 0.1593, 0.3974, 0.5], ["Al", "2c", 0.5, 0, 0.5], ["Al", "8q", 0.0972, 0.2694, 0.5], ["Al", "8q", 0.1523, 0.0677, 0.5]], "relaxed_in": "r²SCAN", "starting_structure": "a guess, made by putting other elements into a known structure and scaling its cell"}, "ground_state": {"method": "r²SCAN", "program": "our DFT code", "energy_above_hull_meV_per_atom": 39, "magnetic_order": "none"}, "run_times": {"this_property": ["Our DFT code, r²SCAN single point with Bader charges (24 atoms, 168 k-points): 18 s on 16 vCPUs (AMD EPYC)."]}}